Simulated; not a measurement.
{"material": "amorphous Si₇₈Al₂₂ oxynitride with 37% N", "family": "silicate, aluminate and oxynitride glasses", "design": {"Al": 22, "Mg": 0, "Sr": 0, "La": 0, "Y": 0, "Sc": 0, "Ta": 0, "Ti": 0, "nitrogen": 37}, "nominal_atomic_percent": {"Si": 30.06, "Al": 8.48, "O": 38.72, "N": 22.74}, "method": "One small cell of this glass, which a learned potential quenched from the melt. r²SCAN in the DFT code relaxed the atoms without spin, in a cell whose volume the potential had set, and HSE06 was run on the result. A gap lies between a cell's highest filled and lowest empty levels at Γ, so tail and defect states count. The formation energy is from the elements' crystals and O₂ and N₂ molecules, with no correction. The quench is many orders of magnitude faster than any real melt's, and the glass has no hydrogen or pores, so a deposited film may be denser or lighter. This composition may crystallise, unmix or lose nitrogen when it is really melted.", "check_against_measurements": "None of these values has been checked against measurements.", "atoms_in_the_cell": {"Al": 7, "N": 19, "O": 32, "Si": 25}, "shows_crystalline_order": false, "formation_energy_ev_per_atom": -2.155, "r2scan_gap_ev": 3.67, "hse06_gap_ev": 4.609, "relaxation": {"converged": true, "steps": 6, "energy_change_ev": -0.094, "largest_force_left_ev_per_angstrom": 0.031}, "structure_from_the_learned_potential": {"cubic_cell_side_angstrom": 10.118, "positions_angstrom": {"Al": [[9.77, 0.527, 7.487], [2.419, 0.299, 9.879], [5.928, 0.629, 1.6], [0.586, 5.434, 0.504], [4.198, 5.708, 10.093], [4.885, 3.5, 5.868], [2.405, 9.478, 6.874]], "N": [[1.033, 5.219, 7.347], [3.228, 0.303, 8.309], [7.645, 7.934, 9.968], [0.834, 0.033, 6.154], [5.273, 1.29, 10.052], [6.418, 9.845, 4.785], [2.585, 9.224, 1.152], [7.199, 8.327, 6.947], [6.617, 3.991, 9.888], [6.433, 6.183, 7.855], [3.717, 9.232, 5.54], [3.967, 4.01, 0.517], [0.899, 0.973, 0.575], [1.679, 5.296, 2.016], [5.661, 2.559, 2.219], [7.354, 4.812, 2.482], [7.266, 7.632, 2.771], [1.225, 3.681, 0.156], [4.328, 0.381, 3.011]], "O": [[5.287, 4.159, 4.283], [8.934, 9.059, 4.381], [5.398, 8.804, 8.89], [9.635, 1.364, 4.217], [3.375, 4.129, 6.374], [2.781, 6.626, 5.556], [9.847, 3.681, 3.275], [3.796, 7.794, 3.287], [9.926, 8.667, 1.216], [8.793, 2.768, 0.705], [1.472, 4.737, 4.664], [9.679, 3.341, 5.946], [6.054, 3.635, 7.146], [1.89, 7.958, 7.584], [0.297, 6.944, 9.454], [5.713, 0.604, 7.214], [9.619, 6.221, 3.421], [4.475, 1.887, 4.87], [10.084, 2.358, 8.356], [7.441, 0.138, 2.296], [5.369, 8.944, 1.417], [5.292, 6.994, 5.358], [1.078, 9.756, 3.293], [8.52, 4.464, 8.022], [8.23, 0.772, 6.746], [9.639, 9.437, 8.773], [2.713, 6.187, 9.368], [7.624, 6.125, 5.071], [5.462, 6.597, 0.675], [2.857, 2.797, 2.595], [8.989, 5.392, 0.597], [7.551, 2.896, 4.364]], "Si": [[4.907, 0.27, 8.614], [9.353, 8.291, 9.853], [6.66, 6.844, 6.199], [9.915, 3.9, 7.434], [2.215, 5.155, 6.004], [6.521, 7.694, 1.206], [6.879, 4.524, 8.212], [6.672, 7.821, 8.514], [1.533, 6.627, 8.321], [0.148, 2.408, 0.029], [7.981, 6.197, 3.435], [2.454, 3.872, 1.345], [9.174, 2.842, 4.485], [4.757, 0.167, 4.741], [4.203, 2.118, 3.157], [7.541, 9.227, 3.549], [7.962, 4.222, 0.905], [6.506, 3.656, 3.367], [6.974, 9.957, 6.438], [0.642, 5.046, 3.337], [3.858, 9.009, 2.208], [3.868, 7.638, 4.943], [0.988, 9.721, 1.669], [0.126, 10.055, 4.619], [5.332, 2.984, 0.422]]}}, "structure_relaxed_by_dft": {"cubic_cell_side_angstrom": 10.118, "positions_angstrom": {"Al": [[9.768, 0.532, 7.465], [2.472, 0.313, 9.896], [5.913, 0.626, 1.609], [0.549, 5.44, 0.542], [4.201, 5.719, 10.093], [4.884, 3.511, 5.879], [2.388, 9.487, 6.859]], "N": [[1.034, 5.213, 7.353], [3.219, 0.296, 8.295], [7.657, 7.944, 9.963], [0.832, 0.058, 6.141], [5.221, 1.276, 10.065], [6.418, 9.844, 4.787], [2.594, 9.205, 1.147], [7.205, 8.332, 6.951], [6.612, 3.965, 9.899], [6.45, 6.171, 7.854], [3.701, 9.237, 5.535], [3.953, 4.02, 0.522], [0.945, 0.982, 0.573], [1.676, 5.309, 2.037], [5.64, 2.556, 2.23], [7.353, 4.794, 2.489], [7.269, 7.64, 2.771], [1.198, 3.706, 0.168], [4.341, 0.357, 2.996]], "O": [[5.298, 4.187, 4.315], [8.936, 9.085, 4.369], [5.398, 8.787, 8.875], [9.627, 1.376, 4.157], [3.376, 4.133, 6.396], [2.782, 6.625, 5.56], [9.817, 3.724, 3.289], [3.835, 7.787, 3.3], [9.935, 8.691, 1.21], [8.804, 2.766, 0.694], [1.459, 4.722, 4.68], [9.668, 3.311, 5.957], [6.056, 3.615, 7.16], [1.847, 7.967, 7.577], [0.317, 6.939, 9.483], [5.722, 0.593, 7.222], [9.62, 6.25, 3.399], [4.452, 1.881, 4.841], [10.098, 2.345, 8.358], [7.428, 0.159, 2.306], [5.376, 8.93, 1.404], [5.294, 6.998, 5.391], [1.097, 9.765, 3.295], [8.524, 4.44, 8.036], [8.234, 0.772, 6.731], [9.648, 9.44, 8.755], [2.767, 6.223, 9.313], [7.628, 6.13, 5.06], [5.501, 6.567, 0.676], [2.832, 2.765, 2.566], [8.954, 5.398, 0.603], [7.538, 2.88, 4.363]], "Si": [[4.89, 0.245, 8.604], [9.366, 8.311, 9.852], [6.678, 6.851, 6.199], [9.919, 3.889, 7.436], [2.214, 5.156, 6.01], [6.539, 7.692, 1.2], [6.882, 4.502, 8.225], [6.681, 7.81, 8.511], [1.532, 6.635, 8.329], [0.163, 2.405, 0.02], [7.983, 6.196, 3.423], [2.434, 3.885, 1.349], [9.165, 2.842, 4.481], [4.756, 0.158, 4.733], [4.172, 2.081, 3.132], [7.546, 9.245, 3.543], [7.961, 4.202, 0.914], [6.491, 3.652, 3.383], [6.981, 9.959, 6.433], [0.636, 5.066, 3.355], [3.866, 8.982, 2.203], [3.878, 7.637, 4.959], [1.008, 9.726, 1.674], [0.133, 10.084, 4.61], [5.306, 2.982, 0.433]]}}, "run_times": ["a learned potential's quench at 7 K/ps in LAMMPS, 4 melts to a run, 4 runs (397 to 402 atoms): 4,134 to 4,312 s each on 4 vCPUs (AMD EPYC).", "a learned potential's quench of 6 small cells in LAMMPS (83 atoms): 278 s on 4 vCPUs (AMD EPYC).", "r²SCAN relaxation, 6 runs (78 to 83 atoms): 23 to 51 s each on 16 vCPUs (Intel Xeon).", "r²SCAN single point, 6 runs (78 to 83 atoms): 6 to 10 s each on 16 vCPUs (AMD EPYC, Intel Xeon).", "HSE06 single point, 6 runs (78 to 83 atoms): 15 to 32 s each on 16 vCPUs (Intel Xeon)."]}